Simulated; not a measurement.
{"formula": "FrSnSe3", "space_group": "P-1", "property": "orbital make-up of the electronic states", "method": {"name": "r²SCAN+rVV10, with Löwdin's projections of the states", "program": "our DFT code", "known_error": "In our tests on 61 crystals, our DFT code and VASP agreed within 0.05 eV on a centre and 1 point on a share nine times in ten, but another choice of orbitals often changes a share by 10 to 60% of itself, and typically moves a centre by 0.1 eV, or by 0.3 for an early metal's d and 0.7 for a metal's p."}, "notes": ["Our DFT code projects the states on free atoms' orbitals, made orthogonal by Löwdin's method, and our own script averages over energy, so counts and shares are approximate.", "A shell's centre is the mean energy of the middle 80% of its filled states, over all its element's atoms, and its marks are the means around their 10% and 90% points. Its count includes its share of the bonds, so a formally empty shell has one too.", "Energies are from the valence-band top, and states are counted down to −17 eV. A shell may have gaps between its marks, so its centre is a mean and needn't be a level. Weight in a distant band can pull a mark far out, and the centre too.", "The shares of the highest filled and the lowest empty state are means over any states that are degenerate with them. Those within 0.3 eV can differ, since a flatter band nearby can outweigh that state.", "The rest of the states lies in shells that aren't named, such as most elements' outer s, or in no orbital, as between the atoms. Most metals' empty p shells aren't projected on, so their neighbours' counts and shares take in part of that weight.", "These states are calculated without spin–orbit coupling, which would split Se 4p and Sn 5p.", "The remaining notes are on the crystal's structure and ground state.", "Nearly all the compounds of Fr from which the hull is built are copies of like elements' compounds, so a missing competing phase is likelier than usual.", "The gap in r²SCAN+rVV10 is typically 20 to 30% too narrow, by our tests."], "values": {"filled_shells": {"Sn 5s": {"electrons_per_atom": 1.2, "centre_eV": -7.54, "lower_mark_eV": -13.1, "upper_mark_eV": -5.4}, "Sn 5p": {"electrons_per_atom": 2.1, "centre_eV": null, "lower_mark_eV": null, "upper_mark_eV": -1.7}, "Se 4p": {"electrons_per_atom": 4.6, "centre_eV": -1.81, "lower_mark_eV": -5.0, "upper_mark_eV": -0.3}}, "shares_within_0.3_eV_of_the_valence_band_top_percent": {"Se 4p": 96, "Sn 5p": 1, "the rest": 3}, "shares_within_0.3_eV_of_the_conduction_band_bottom_percent": {"Se 4p": 56, "Sn 5s": 34, "Sn 5p": 3, "the rest": 7}, "shares_of_the_highest_filled_state_percent": {"Se 4p": 98, "Sn 5p": 1, "the rest": 2}, "shares_of_the_lowest_empty_state_percent": {"Se 4p": 57, "Sn 5s": 36, "the rest": 7}}, "structure": {"cell": {"a": 7.167, "b": 8.089, "c": 7.2, "alpha": 92.15, "beta": 109.47, "gamma": 115.9}, "sites": [["Fr", "2i", 0.229, 0.3745, 0.1818], ["Sn", "2i", 0.2235, 0.9274, 0.513], ["Se", "2i", 0.184, 0.6122, 0.619], ["Se", "2i", 0.2229, 0.2038, 0.697], ["Se", "2i", 0.3413, 0.9543, 0.2143]], "relaxed_in": "r²SCAN+rVV10", "starting_structure": "a guess, made by putting other elements into another crystal's structure, with its cell estimated from like compounds, by learned potentials and a fit to DFT's volumes"}, "ground_state": {"method": "r²SCAN+rVV10", "program": "our DFT code", "energy_above_hull_meV_per_atom": 0, "magnetic_order": "none"}, "notes_on_the_results": {"notes": ["Part of Sn 5p lies far down, among the s bands, which pull its lower mark down to −12.4 eV, and can pull its centre too, which comes out at −4.88 eV, so neither is given as a value."]}, "run_times": {"this_property": ["Our DFT code, r²SCAN+rVV10 single point with density of states (10 atoms, 80 k-points, 720-point k-mesh for the density of states): 2.3 min on 16 vCPUs (Intel Xeon)."]}}